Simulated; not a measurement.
{"reaction": "TaBr5 + SiH(CH3)3 → TaHBr4 + SiBr(CH3)3", "what": "Exchange of ligands in the gas: Br on Ta changes places with H on the Si of SiH(CH3)3.", "about": "One reaction of two uncharged molecules in the gas. The first is a precursor for atomic layer or chemical vapour deposition, a fragment of one or the product of its earlier exchanges, and the other a co-reactant, etchant, by-product or radical that it may meet. Such reactions run where doses overlap, and are only analogues of those on a surface. The reaction was listed by rule, so the same pair may react faster in another way, and its molecules may never have been made. Each is taken as a monomer, though some, such as BH3 and many of Al's, dimerise. Formulas show which atoms are joined, and no multiple bonds.", "method": {"program": "PySCF 2.15.1, in Gaussian basis sets with density fitting. Elements beyond Kr have scalar-relativistic core potentials, and lighter ones no relativity.", "search": "The learned potential OrbMol-v2 searched each molecule's shapes, conformers and spins. It sought the path from random guesses with the bonds half made, and by drawing the free molecules together, and followed each saddle down on both sides. Isomers of one complex are taken to interconvert freely.", "structures": "The lowest few forms of each molecule and the lowest path's saddles were relaxed in ωB97X-D3(BJ), in def2-TZVP with def2-SVP on C and H. So were that path's intermediates, and the reactants' complex and the deepest one where the potential binds them by over 34 kJ/mol, in one whole spin. That functional also gave the harmonic vibrations (by finite differences), the dipoles, the Mayer bond orders and the Hirshfeld charges, whose free atoms are spherical, spin-restricted Hartree–Fock ones.", "energies": "Single points on those structures in def2-TZVPD, with no counterpoise correction. ωB97M-V is the main method, and each molecule has the spin that is lowest in it. Open shells are unrestricted, and so is a singlet saddle, pair's complex or molecule with a partly filled d shell, where ωB97X-D3(BJ) finds that lower. Those states were tested for stability only in that functional, from which the others start. The d⁰ molecules of Cr, Ru and Os were tested too, unless a doubt says otherwise, but are taken as open shells only where all four functionals prefer that by 8 kJ/mol or more, since exact exchange favours it. Other singlet molecules are restricted and untested. r²SCAN has no exact exchange, and usually puts barriers too low. Spin–orbit coupling is left out, but for the levels of free O, OH and halogen atoms, which are from separate first-order PBE0 runs in our DFT code.", "CCSD(T)": "On restricted Hartree–Fock orbitals with a frozen core, in def2-TZVPP, plus MP2's change on going to def2-QZVPP. It isn't extrapolated to a complete basis. Transition metals' outer s and p shells, and the d shells of Ga to Br and In to I, are correlated in these valence bases with no counterpoise correction, which overbinds their saddles and complexes (by up to 26 kJ/mol, or 39%, in a few tests in MP2).", "thermal_terms": "Ideal gases at 1 bar, of rigid rotors with unscaled harmonic vibrations, each in one conformer. The entropy of modes under about 100 cm⁻¹ is damped by Grimme's formula. All the methods share these terms.", "rates": "Transition-state theory from the free reactants over each saddle, with Eckart's tunnelling. That is in series with their meeting, as hard spheres 5 Å across, and with the products' parting, by detailed balance with such a meeting (or for a single product, with its falling apart at kT/h). They're forward rates, in the limit of high pressure, with any complex in a steady state. An error of 10 kJ/mol changes one eightfold at 300 °C. The shared entropies' error can be tenfold too, and isn't in the spread."}, "known_errors": ["Against measurements on small molecules, ωB97M-V missed three of our five marks. Its reaction enthalpies are off by 7 kJ/mol on average (8%) in 27 cases with no transition metal, which passed, and by 20 (24%) in 14 with one, which missed. Its 16 rates of abstraction are off threefold on average, which passed. Its 12 other rates are off twentyfold, and their changes between like cases by 106%, which missed. The worst are its only two of transition metals: Ti(NMe2)4 with NH3 is ten million times too slow, for no known reason, and Fe(CO)4 with H2, which changes spin, 20,000 times too fast. Its 20 activation energies are off by 7 kJ/mol (42%), which missed. In that order CCSD(T), which lacks that Ti case, is off by 6%, 16%, elevenfold, eightfold and 21%. Four more cases have no calculated rate. Nearly all the rates are of silanes and germanes, and none is of Mo, W, Ru, Rh or Ir, nor of an exchange between centres, a silylation, an addition to an oxo or a transfer of O.", "In 47 random cases with a rate, most of them small, a separate search from other random starts gave one over ten times higher in 1 (2%), by 300,000 times, and over ten times lower in 2.", "DFT refines only the potential's lowest saddle for a stage, unless that fails. "], "molecules": {"TaBr5": {"spin": "singlet", "reacting_bonds": ["Ta–Br 2.46 Å, order 1.15"], "charges_e": ["Ta +0.48"], "dipole_D": 0.01, "symmetry_number": 6}, "SiH(CH3)3": {"spin": "singlet", "reacting_bonds": ["Si–H 1.49 Å, order 0.94"], "charges_e": ["Si +0.36"], "dipole_D": 0.64, "symmetry_number": 3}, "TaHBr4": {"spin": "singlet", "reacting_bonds": ["Ta–H 1.72 Å, order 0.95"], "charges_e": ["Ta +0.47"], "dipole_D": 0.52, "symmetry_number": 2}, "SiBr(CH3)3": {"spin": "singlet", "reacting_bonds": ["Si–Br 2.24 Å, order 1.06"], "charges_e": ["Si +0.37"], "dipole_D": 2.55, "symmetry_number": 3}}, "reaction_enthalpy_at_298_K_kJ_mol": {"ωB97M-V": -4.7, "PW6B95-D3(BJ)": 9.1, "PBE0-D3(BJ)": 2.6, "r²SCAN-D4": 6.9, "CCSD(T)": 4.6, "range": "13.8 kJ/mol, of values near zero", "signs": "differ"}, "of_which_zero_point_kJ_mol": 0.5, "reaction_entropy_at_298_K_J_mol_K": 13.6, "ωB97M-V_reaction_free_energy_at_1_bar_kJ_mol": {"100 °C": -9.9, "200 °C": -11.5, "300 °C": -13.2, "400 °C": -14.8}, "paths": [{"whole_spin": "singlet", "tries": 128, "path": "The lowest found. A lower one may exist.", "stages": [{"saddle_between": "the reactants' complex and the products' complex, by descents in DFT", "imaginary_mode_cm-1": "143i", "enthalpy_over_the_free_reactants_at_298_K_kJ_mol": {"ωB97M-V": 37.7, "PW6B95-D3(BJ)": 36.3, "PBE0-D3(BJ)": 34.7, "r²SCAN-D4": 47.2, "range": "12.5 kJ/mol, 32% of their mean size", "signs": "agree"}, "of_which_zero_point_kJ_mol": 3.3, "entropy_at_298_K_J_mol_K": -172.9, "parting": ["Ta–Br 2.64 Å, order 0.64", "Si–H 1.80 Å, order 0.29"], "forming": ["Ta–H 1.80 Å, order 0.59", "Si–Br 2.57 Å, order 0.55"], "other_bonds_between_the_two": ["Ta–Si 3.35 Å, order 0.15"], "charge_on_the_first_reactants_atoms_e": -0.08, "structure_Å": "Ta 0.00 0.00 0.00; Br -0.31 1.98 1.36; Br 0.17 -2.47 -0.91; Br -2.40 -0.10 -0.54; Br 2.19 -0.43 1.06; Br 0.81 0.71 -2.18; C -2.31 -3.13 1.38; H -2.61 -3.97 2.03; H -2.62 -3.36 0.35; H -2.84 -2.23 1.71; Si -0.47 -2.94 1.53; H -0.55 -1.16 1.26; C 0.06 -2.36 3.23; H -0.51 -1.47 3.56; H -0.13 -3.18 3.94; H 1.13 -2.12 3.26; C 0.42 -4.58 1.33; H 0.25 -5.19 2.23; H 1.50 -4.42 1.23; H 0.06 -5.14 0.45"}], "lowest_complexes_found": [{"what": "the reactants' complex", "enthalpy_over_the_free_reactants_at_298_K_kJ_mol": {"ωB97M-V": -50.8, "PW6B95-D3(BJ)": -54.9, "PBE0-D3(BJ)": -54.4, "r²SCAN-D4": -45.7, "range": "9.2 kJ/mol, 18% of their mean size", "signs": "agree"}, "entropy_at_298_K_J_mol_K": -156.8, "parting": ["Ta–Br 2.47 Å, order 1.11", "Si–H 1.52 Å, order 0.58"], "forming": ["Ta–H 1.96 Å, order 0.28", "Si–Br 3.72 Å, order 0.00"], "charge_on_the_first_reactants_atoms_e": -0.13}]}], "rates": {"°C": [100, 200, 300, 400], "log10_rate_constant_cm3_per_molecule_and_s": {"ωB97M-V": [-20.8, -19.6, -18.8, -18.2], "PW6B95-D3(BJ)": [-20.6, -19.5, -18.7, -18.1], "PBE0-D3(BJ)": [-20.4, -19.3, -18.5, -18.0], "r²SCAN-D4": [-22.2, -20.7, -19.7, -19.0], "range": [1.8, 1.4, 1.2, 1.0]}, "ωB97M-V_log10_chance_per_collision": [-11.3, -10.1, -9.3, -8.8], "ωB97M-V_limited_at_300_°C_by": "a saddle", "ωB97M-V_tunnelling_factor_at_the_highest_saddle": [1.0, 1.0, 1.0, 1.0]}, "run_times": ["search over shapes, conformers and spins, with the learned potential OrbMol-v2, 4 runs (6 to 14 atoms): 17 to 25 s each on 4 vCPUs (AMD EPYC, Intel Xeon).", "ωB97X-D3(BJ) relaxations and vibrations, and single points in four functionals, in PySCF, 3 runs (6 to 14 atoms): 256 to 1,615 s each on 8 vCPUs (AMD EPYC).", "ωB97X-D3(BJ) relaxations and vibrations, and single points in four functionals, in PySCF (14 atoms): 213 s on 4 vCPUs (AMD EPYC).", "search for a reaction's path, with the learned potential OrbMol-v2, 2 runs (20 atoms): 488 to 638 s each on 16 vCPUs (AMD EPYC).", "ωB97X-D3(BJ) saddle search and vibrations, and single points in four functionals, in PySCF (20 atoms): 10,034 s on 16 vCPUs (AMD EPYC).", "ωB97X-D3(BJ) relaxation of a complex, its vibrations, and single points in four functionals, in PySCF (20 atoms): 4,712 s on 16 vCPUs (AMD EPYC).", "CCSD(T) in a triple-zeta basis, and MP2 in that and a quadruple-zeta one, in PySCF (6 atoms): 2,667 s on 32 vCPUs (AMD EPYC).", "CCSD(T) in a triple-zeta basis, and MP2 in that and a quadruple-zeta one, in PySCF (14 atoms): 525 s on 8 vCPUs (Intel Xeon).", "CCSD(T) in a triple-zeta basis, and MP2 in that and a quadruple-zeta one, in PySCF, 2 runs (6 to 14 atoms): 935 to 1,261 s each on 16 vCPUs (AMD EPYC)."]}